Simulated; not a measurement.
{"film": "amorphous In–Ga–Zn oxide (In:Ga:Zn = 1:3:2)", "defect": "a doubly ionised oxygen vacancy", "series": "Oxygen vacancies in whole cells of amorphous In–Ga–Zn oxides, from film to film", "method": "Plane-wave PAW DFT in our DFT code, at the one k-point (¼, ¼, ¼) and at the film's own fixed lattice. r²SCAN found the structures, with the middle of a smooth cutoff at 330 eV in the searches and then at 540 eV. HSE06, DD-PBE0 and HISS are single points at those structures, at 510 eV. DD-PBE0 has 1/ε∞ = 0.294 of exact exchange, by the film's calculated ε∞, and HISS is a double range-separated hybrid. An even number of electrons was relaxed without spin, and then tested for a lower magnetic state in r²SCAN, but not in the hybrids. \"HSE06, relaxed\" has each structure converged again in HSE06. The search alone was at the k-point (½, ½, ½). A site is named by the metals about its O in the perfect film. A vacancy's site is the O's place that is left over when all O are matched to those by the least movement. The vacancy was relaxed at every O, and again with each near O halfway into it. Further starts came from a learned potential, which relaxed nine hard shakes at every O, and annealed the 16 lowest sites for 16 ps at up to 900 K. The neutral vacancy was relaxed at every O and about the lowest ionised forms, with metals drawn together, but had no anneal of its own, which may raise the level. A neutral form counts only if it keeps its electrons, though one that gives them to the conduction band may lie lower. A minimum or a hop wasn't kept if its atoms that move over 0.5 Å (16 or more, for a neutral form) form a chain across the cell, and so join their own images. A glass can relax for good when it's disturbed. So at low or limiting minima the defect was undone and the film relaxed, and any gain of over 0.05 eV was added back there, and at each minimum that is nearer to that film than to the first. That test can miss a gain, so a low site may still owe some of its depth to one. It can also find a gain that a form hadn't taken, which puts that form too high. A vacancy's O was put back in its own place and in other holes, 24 of them for the lowest sites. Hops between those minima were then tried in rounds, the likeliest to carry the flow first, by nudged elastic bands, and each saddle was converged and relaxed down both sides. It gets the lesser of their gains, and lies no lower than either. A converged elastic band also joins its own ends, at its top, and a low one that failed to was run longer, with twice the images. A band can step over a narrow saddle or a gain, or pass through a minimum or a hop that spans the cell, and so may join its ends too low. A minimum's chain across the cell was counted from the first film. But once the search had ended, up to two refused minima of charge +2 were tested further, if they lay over 0.05 eV under the lowest and had no chain as counted from a film that had relaxed for good. Each was kept if it stayed that low after more tests for a gain, and also after allowing for its change against plain vacancies in a cell four times as large. A gain that those tests found was also added back at any kept minimum that is nearer to its film than to every earlier one. The long-range barrier is the top of the lowest way that was found from a site to its own periodic image, over the cell's lowest site, without the zero-point energy. The diffusivity D is that of one defect in equilibrium on the whole periodic network, as the mean of three axes. The search aims at the lowest way in any direction, so D is often that of one channel, which repeats from cell to cell. Rates are from harmonic transition-state theory with quantum modes and no thermal expansion, times Skodje and Truhlar's tunnelling factor for a parabolic barrier. A prefactor is one saddle's rate divided by exp(−barrier/kT), so it includes the zero-point energy, which the barrier leaves out. Every method's rate has r²SCAN's prefactor, in which any other mode within 15 cm⁻¹ of zero counts as 15. The modes are the whole cell's, at the search's settings. A site's share of the time includes its vibrations' free energy, and a rate from the lowest site counts only for that site's share. Only the sites and saddles that matter most were converged at 540 eV, and have their own hybrids and modes. The rest keep the search's energies, moved as those moved on average, though a hybrid can reorder them by a few tenths of an eV. A linear fit of ours, of the hybrids' energies to interatomic distances, then picked any further minima of charge +2 that a hybrid might put under the lowest, and up to three of those were converged too. One was passed over if it lay in another relaxed film, or if its own or a neighbour's undoing showed a gain in r²SCAN, or by that fit one of over half its depth in a hybrid. No value is the fit's. It also picked saddles to converge, where their assumed heights made a hybrid's way across seem too low or too high. A step's free energy is never taken as lower than that of either end. Where unconverged minima more than halved D in that way, the weightiest were converged too. A missed hop would make D too low, and a missed deeper site too high. A real film also has rarer and deeper sites than one cell, and other defects that trap, so fewer defects should move more slowly there. A formation energy has the Fermi level at the same method's conduction edge, with the atoms at rest, counts O from ½O₂ and H from ½H₂, and has Kumagai and Oba's correction for a charge's images, as the mean over the cell's converged structures at that charge. The level is the Fermi level at which the lowest forms that were found at the two charges tie, wherever they lie in the cell. It's counted from that edge, so one in the gap is negative. D is the vacancy's, as the net flow of O that it carries, and not a tracer's. D at the edge is for the Fermi level at the conduction edge, if the ionised vacancy freely becomes the cell's lowest neutral one, which is assumed not to move. That one's hops would raise it, and a lower neutral form would lower it. It leaves out the charge +1, and the change in vibrations between those two. In, Ga and Zn count as bonded to O within 2.65, 2.35 and 2.5 Å, and to H within 2.45, 2.2 and 2.25. A bond to O is broken or made if it passes that by 0.15 Å on both sides.", "film's_making": "The film is modelled by 8 cubic, periodic and stoichiometric cells of 168 atoms, with no surface and no hydrogen of their own. A learned potential cooled each from a melt, at 10 K/ps from 1,900 to 700 K, at no pressure. r²SCAN relaxed the cells to zero pressure, though a cube keeps a shear stress of about 1 GPa, and aged them: it put a vacancy (neutral, and +2) or a proton at each O, or a hydride beside each metal atom, relaxed, undid that and relaxed again, and kept any form that was over 0.04 eV lower with no O–O or metal–metal bond. A wider search can still find lower ones. A sputtered or ALD film isn't made so, and its structure may differ.", "known_errors": "An ionised vacancy's change fills much of so small a cell, so one cell's figures are rough. In six cells of different compositions, r²SCAN's search went on with more starts at every O, about 65% more hops and a longer anneal at 1,000 K. That found a lower way across in three, by 0.10 to 0.32 eV, and moved the barrier by 0.13 eV (root mean square; 9%) and D at 300 °C by 0.9 of a decade. In 12 cells the lowest site and the two weightiest saddles were converged again in a cell eight times as large, in r²SCAN at the lower cutoff and with no new search. The heights of 19 saddles moved by 0.27 eV (root mean square; 19% of the mean barrier), and by up to 0.8, while 5 didn't converge. None of those cells was of lowered density. A minimum that is nearer to several relaxed films than to the first takes the greatest of their gains, which may be too much. At the search's own sites every method takes r²SCAN's gain, which the lowest has in about a third of the cells. Some of a site's depth in a hybrid may be a gain of the film's that r²SCAN lacks. The remaining tests were of single hops in such films. At the full cutoff and with opposite finite differences, 12 hops' r²SCAN prefactors moved by 0.08 of a decade (root mean square; 20%), but the harmonic approximation itself wasn't tested. At the same structures, 31 r²SCAN barriers differed in VASP by 0.05 eV (root mean square; 6%). Against the RPA at the same structures, 36 barriers of defects with H were on average 12% lower in r²SCAN, and 7 to 8% in HSE06 and DD-PBE0, while HISS's scattered by 12%. For 24 of bare vacancies, the root mean square difference was 5% in HSE06 and DD-PBE0, 10% in r²SCAN and 14% in HISS.", "lab_check": "We found no measured barrier or rate that is known to be this defect's, so these values are unchecked. Models of films' anneals and transistors' drift that were built on like calculations have missed their tests against measurements.", "cell": {"name": "cell 1", "atoms": "In12 Ga36 Zn24 O96", "side_Å": 12.82, "film's_density_g/cm³": 5.48, "defects_per_cm³": "5e+20"}, "search": "728 relaxations and 630 tried hops gave 505 minima and 331 saddles that were kept. Of those, 4 sites and 10 tops were converged at 540 eV and kept, which in r²SCAN at 300 °C have 96% of the defect's time and 86% of the resistance. The main ones are given.", "lowest_sites": [{"site": "O 75 (In3Ga)", "film's_change": {"furthest_move": "Ga by 1.69 Å", "move_over_0.5_Å": "3 Ga and 5 O", "bonds_broken": "1 In–O, 2 Ga–O and 2 Zn–O", "bonds_made": "1 In–O and 2 Ga–O"}, "over_the_lowest_eV": {"r²SCAN": 0.0, "HSE06": 0.0, "DD-PBE0": 0.0, "HISS": 0.0, "HSE06, relaxed": 0.0}, "share_of_the_defect's_time_in_r²SCAN": {"100 °C": "76%", "400 °C": "34%"}, "notes": ["Here or in a minimum beside it the film itself has relaxed for good, for which 0.26 eV, from the search, was added to every method's energy."]}, {"site": "O 73 (Ga2Zn)", "film's_change": {"furthest_move": "Zn by 1.15 Å", "move_over_0.5_Å": "2 Zn and 6 O", "bonds_broken": "3 Ga–O and 3 Zn–O", "bonds_made": "1 Ga–O and 4 Zn–O"}, "over_the_lowest_eV": {"r²SCAN": 0.14, "HSE06": 0.19, "DD-PBE0": 0.2, "HISS": 0.27, "HSE06, relaxed": 0.2}, "share_of_the_defect's_time_in_r²SCAN": {"100 °C": "23%", "400 °C": "56%"}}], "lowest_way_across_in_r²SCAN": {"steps": 18, "sites": "O 149 (Ga3Zn), O 108 (Ga2Zn), O 139 (Ga2Zn), O 88 (Ga2Zn), O 110 (InGaZn), O 166 (In2Ga), O 75 (In3Ga), O 155 (Ga2Zn), O 73 (Ga2Zn), O 120 (Ga2Zn), O 149 (Ga3Zn)"}, "limiting_steps": [{"step": "O moves into the vacancy", "top": "a saddle", "sites": ["Ga2Zn", "Ga3Zn"], "O_moves_Å": 1.75, "film's_change": {"furthest_move": "O by 1.75 Å", "move_over_0.5_Å": "8 O, 2 Zn and 1 Ga", "bonds_broken": "3 Ga–O and 1 Zn–O", "bonds_made": "4 Ga–O and 4 Zn–O"}, "imaginary_wavenumber_cm⁻¹": 96, "over_the_lowest_site_eV": {"r²SCAN": 1.51}, "prefactor_from_r²SCAN's_lowest_site_THz": {"100 °C": 310.0, "200 °C": 240.0, "300 °C": 200.0, "400 °C": 190.0}, "share_of_the_network's_resistance_in_r²SCAN": {"100 °C": "84%", "400 °C": "30%"}, "sets_the_barrier_in": ["r²SCAN", "HSE06", "HSE06, relaxed"]}, {"step": "the film rearranges about the defect", "top": "a saddle", "sites": ["Ga2Zn"], "O_moves_Å": 0.46, "film's_change": {"furthest_move": "Ga by 1.75 Å", "move_over_0.5_Å": "2 Ga, 1 Zn and 1 O", "bonds_broken": "2 Ga–O", "bonds_made": "1 Ga–O and 1 Zn–O"}, "moving_O's_metals": "In at 2.04 Å (6 O), In at 2.38 Å (6 O), Zn at 2.50 Å (6 O)", "imaginary_wavenumber_cm⁻¹": 152, "prefactor_from_r²SCAN's_lowest_site_THz": {"100 °C": 34.0, "200 °C": 26.0, "300 °C": 22.0, "400 °C": 21.0}, "share_of_the_network's_resistance_in_r²SCAN": {"100 °C": "10%", "400 °C": "25%"}}, {"step": "the film rearranges about the defect", "top": "a saddle", "sites": ["Ga3Zn"], "O_moves_Å": 1.24, "film's_change": {"furthest_move": "O by 1.24 Å", "move_over_0.5_Å": "2 O and 2 Zn", "bonds_broken": "1 Ga–O and 2 Zn–O", "bonds_made": "1 Ga–O and 3 Zn–O"}, "imaginary_wavenumber_cm⁻¹": 56, "over_the_lowest_site_eV": {"r²SCAN": 1.27}, "prefactor_from_r²SCAN's_lowest_site_THz": {"100 °C": 4.8, "200 °C": 4.9, "300 °C": 4.9, "400 °C": 4.9}, "share_of_the_network's_resistance_in_r²SCAN": {"100 °C": "3%", "400 °C": "18%"}}, {"step": "O moves into the vacancy, with the top in another O's lesser move, which is the one given", "top": "a saddle", "sites": ["InGa2", "In2Ga"], "O_moves_Å": 0.77, "film's_change": {"furthest_move": "O by 1.73 Å", "move_over_0.5_Å": "2 O and 2 Ga", "bonds_broken": "1 Ga–O", "bonds_made": "2 Ga–O"}, "moving_O's_metals": "Ga at 1.82 Å (4 O), Ga at 1.91 Å (4 O), Zn at 2.16 Å (5 O)", "imaginary_wavenumber_cm⁻¹": 86, "prefactor_from_r²SCAN's_lowest_site_THz": {"100 °C": 0.2, "200 °C": 0.19, "300 °C": 0.19, "400 °C": 0.18}, "share_of_the_network's_resistance_in_r²SCAN": {"100 °C": "0%", "400 °C": "0%"}, "sets_the_barrier_in": ["DD-PBE0", "HISS"]}], "long-range_barrier_eV": {"r²SCAN": 1.51}, "its_range_across_methods": {"eV": 0.28, "percent_of_their_mean": 17}, "that_barrier_plus_the_lowest_site's_formation_energy_eV": {"r²SCAN": 4.01, "HSE06": 4.31, "DD-PBE0": 5.32, "HISS": 5.31, "HSE06, relaxed": 4.39}, "level_(+2/0)_between_the_lowest_forms,_from_the_conduction_edge_eV": {"r²SCAN": 0.27, "HSE06": 0.1, "DD-PBE0": -0.34, "HISS": -0.11, "HSE06, relaxed": 0.08}, "diffusivity": {"100 °C": {"log10_of_D_in_cm²/s": {"HSE06": -22.5, "DD-PBE0": -23.2, "HISS": -25.2, "HSE06, relaxed": -23.0}, "range_in_decades": 4.8, "log10_of_D_at_the_edge": {"HSE06": -22.5, "DD-PBE0": -32.3, "HISS": -28.3, "HSE06, relaxed": -23.0}}, "200 °C": {"log10_of_D_in_cm²/s": {"HSE06": -18.1, "DD-PBE0": -18.5, "HISS": -20.1, "HSE06, relaxed": -18.4}, "range_in_decades": 3.7, "log10_of_D_at_the_edge": {"HSE06": -18.1, "DD-PBE0": -25.7, "HISS": -22.5, "HSE06, relaxed": -18.4}}, "300 °C": {"log10_of_D_in_cm²/s": {"DD-PBE0": -15.6}, "range_in_decades": 3.0}, "400 °C": {"log10_of_D_in_cm²/s": {"HSE06": -13.2, "DD-PBE0": -13.5, "HISS": -14.6, "HSE06, relaxed": -13.4}, "range_in_decades": 2.4, "log10_of_D_at_the_edge": {"HSE06": -13.2, "DD-PBE0": -18.4, "HISS": -16.2, "HSE06, relaxed": -13.5}}}, "Arrhenius_fit_of_D": {"activation_energy_eV": {"r²SCAN": 1.37}, "log10_of_D0_in_cm²/s": {"r²SCAN": -1.9, "DD-PBE0": -1.5, "HISS": -1.3, "HSE06, relaxed": -1.5}}, "notes": ["The defect was undone at 64 minima of charge +2, and gains of up to 0.83 eV were added back at 36 of all 505. Without that, r²SCAN's barrier in the search would be 2.10 eV and not 1.53.", "In the search's r²SCAN a refused minimum lay 0.17 eV (11% of the long-range barrier) under the lowest site, in a film that had relaxed for good, with the gain that was then known added back. It wasn't kept, as its own or a neighbouring minimum's test found a still lower film, though it may not have taken all that gain."], "run_times": ["rough r²SCAN relaxations of a search, in our DFT code, 258 runs (168 atoms): 8 to 37 s each on one H200.", "rough r²SCAN searches for saddles, from guesses or nudged elastic bands, with their descents, in our DFT code, 203 runs (167 atoms): 22 to 156 s each on one H200.", "rough r²SCAN searches for saddles, from guesses or nudged elastic bands, with their descents, in our DFT code, 7 runs (167 atoms): 46 to 88 s each on one H100.", "rough r²SCAN nudged elastic bands with twice the images, and their saddles and descents, in our DFT code, 3 runs (167 atoms): 44 to 75 s each on one H200.", "rough r²SCAN relaxations of a search, in our DFT code, 4 runs (168 atoms): 21 to 30 s each on one H100.", "rough r²SCAN relaxations of a search, in our DFT code, 17 runs (168 atoms): 105 to 1,385 s each on 4 vCPUs (AMD EPYC, Intel Xeon).", "rough r²SCAN relaxations of a search, in our DFT code, 6 runs (168 atoms): 244 to 674 s each on 8 vCPUs (AMD EPYC, Intel Xeon).", "r²SCAN relaxation and single point, in our DFT code, 4 runs (167 atoms): 12 to 18 s each on one H200.", "single points in HSE06, DD-PBE0, HISS, with the search for lower states, in our DFT code, 13 runs (167 atoms): 35 to 62 s each on one H200.", "HSE06 relaxation and single point, in our DFT code, 4 runs (167 atoms): 20 to 25 s each on one H200.", "the whole cell's rough r²SCAN force constants, by finite differences, in our DFT code, 13 runs (167 atoms): 108 to 142 s each on one H200.", "r²SCAN saddle search and single point, in our DFT code, 9 runs (167 atoms): 12 to 19 s each on one H200.", "HSE06 saddle search and single point, in our DFT code, 9 runs (167 atoms): 25 to 43 s each on one H200.", "the molecule O₂ in each method, in our DFT code (2 atoms): 68 s on one H200.", "r²SCAN saddle search and single point, in our DFT code (167 atoms): 238 s on 8 vCPUs (AMD EPYC).", "single points in HSE06, DD-PBE0, HISS, with the search for lower states, in our DFT code (167 atoms): 57 s on one H100.", "HSE06 saddle search and single point, in our DFT code (167 atoms): 29 s on one H100.", "the whole cell's rough r²SCAN force constants, by finite differences, in our DFT code (167 atoms): 134 s on one H100."]}